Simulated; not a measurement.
{"series": "Local modes of Mg_Si(-2) across hosts", "what_changes": "the host", "about": "These values are gathered from the members' own records, and the series may have further members that aren't given here. A pair of members is compared in the methods that have both. The methods disagree on it if two put it in opposite orders, each by more than any stated margin, and it's otherwise too close to tell if one is within that margin. Signs are counted likewise. A percentage is null where the mean size is within the margin. Agreement between methods doesn't show that they're right.", "quantities": [{"quantity": "the harmonic wavenumber of the highest local vibrational mode of the defect's light atoms and their neighbours, in cm⁻¹", "methods_and_checks": ["Plane-wave PAW DFT in VASP, by finite displacements, in cells of 64 to 224 sites. Each method relaxes the defect itself, on one fixed lattice. A mode counts as local only outside the host's phonon bands, so a defect with none may still vibrate faster than one whose mode lies in a gap between them. Another method's value is for the mode that is highest in r²SCAN, though it may not be that method's own highest. It's r²SCAN's value times their ratio, which may be from a smaller cell or fewer k-points. A small v is a vacancy. For modes of heavier atoms, r²SCAN passed a check against 45 measured lines in semiconductors, with none in an oxide. It found no mode for one. Its harmonic values of the rest were 2.0% off on average and 9% at worst, and its changes between defects in one host were 8% off, with the right sign in 269 of the 270 that were over 3%. HSE06 was about 2% off, and PBEsol and RPBE 3 to 4% too low."], "members": [{"member": "4H-SiC", "note": "In r²SCAN it lies 1% above the host's phonon bands, but so near them that the longest longitudinal optical waves, which the cell lacks, may reach it. It's mostly a motion of the atoms about the light ones.", "r²SCAN": 968.0, "HSE06": 974.0, "PBEsol": 951.0, "RPBE": 957.0}, {"member": "silicon", "note": "In r²SCAN no such mode was found."}, {"member": "α-quartz SiO₂", "note": "In r²SCAN no such mode was found."}, {"member": "β-Si₃N₄", "note": "In r²SCAN it lies 8% above the host's phonon bands. It's mostly a motion of the atoms about the light ones.", "r²SCAN": 1215.0, "HSE06": 1219.0, "PBEsol": 1199.0, "RPBE": 1208.0}], "agreement": {"margin": 10.0, "all methods": {"on_each_member's_sign": {"agree": 2, "disagree": 0}, "on_each_pair's_order": {"agree": 1, "disagree": 0}}, "HSE06 against r²SCAN": {"on_each_member's_sign": {"agree": 2, "disagree": 0}, "on_each_pair's_order": {"agree": 1, "disagree": 0}, "mean_difference": 5.0, "mean_absolute_difference_as_percent_of_the_mean_size": 0.5, "mean_absolute_difference_in_changes_between_members_as_percent_of_their_mean_size": 0.8}, "PBEsol against r²SCAN": {"on_each_member's_sign": {"agree": 2, "disagree": 0}, "on_each_pair's_order": {"agree": 1, "disagree": 0}, "mean_difference": -16.5, "mean_absolute_difference_as_percent_of_the_mean_size": 1.5, "mean_absolute_difference_in_changes_between_members_as_percent_of_their_mean_size": 0.4}, "RPBE against r²SCAN": {"on_each_member's_sign": {"agree": 2, "disagree": 0}, "on_each_pair's_order": {"agree": 1, "disagree": 0}, "mean_difference": -9.0, "mean_absolute_difference_as_percent_of_the_mean_size": 0.8, "mean_absolute_difference_in_changes_between_members_as_percent_of_their_mean_size": 1.6}}}]}